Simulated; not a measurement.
{"property": "migration barrier, by several methods", "host": "Si", "host_structure": "diamond-cubic", "defect": "interstitial B", "charge": -1, "unpaired_electrons": 0, "definition": "The highest point of the lowest path that was found on which the guest can travel without end in at least one direction, counted from the defect's lowest form (a form is a relaxed local minimum), at a fixed charge and spin. As for diffusion in equilibrium, the path needn't pass through that form, though a guest that starts there has to get out of it first. The guest may take a host atom's site while that atom stays beside it (within 3.3 Å for the lowest form, unless the path has a lower one, and about 4.7 Å on the way, or 0.3 Å more in the larger cell). It leaves out the energy to form the defect, and any trapping at others. That path is r²SCAN's, for travel in all three dimensions. A rough first look in r²SCAN tried the charges +3, +1 and −1, and set aside +3, for which it had no lowest form that held its carriers. This one was taken as the lowest of the rest over part of the gap. It needn't be the stable one at a given Fermi level.", "in_every_method": "The structures are r²SCAN's, in fixed supercells on the host's r²SCAN lattice, and the other methods' values are at those. A method shares the doubts of those that it builds on. There is no zero-point, thermal or spin–orbit term, and the two functionals have no added dispersion term. The values are for supercells with no spin polarisation, and a state with opposite moments on two parts of the defect can be lower. A charged cell has a uniform background, and no correction, which would nearly cancel in a barrier.", "check_against_measurements": "The measured barriers were of guests and vacancies, mostly in silicon, all under 2.1 eV, and none of a halogen. RPA+ and CCSD(T) came no nearer than r²SCAN. The search can miss a lower form or path, which no later method would mend, and a measured barrier can include trapping or be along a harder direction.", "methods": [{"method": "r²SCAN", "program": "dft", "how": "Plane-wave PAW DFT, on the host's r²SCAN lattice, with the supercell fixed and all atoms free. Forms were relaxed from many starts and joined by climbing-image elastic bands, in r²SCAN at 420 eV, in 64 sites with 2×2×2 k-points. The search then went on from its low forms and hops in 216 sites with one mean-value k-point. In all it took 186 relaxations and 139 bands in r²SCAN. r²SCAN's barrier is from single points on the deciding structures, at 520 eV with 2×2×2 k-points. Those runs were made earlier, and aren't among the times below.", "known_error": "It missed 20 measured barriers in covalent semiconductors by 0.11 eV on average (at worst 0.75 too low).", "barrier_eV": 0.56}, {"method": "HSE06", "program": "dft", "how": "r²SCAN's value, plus the change from r²SCAN to HSE06 in self-consistent single points, in 64 sites at 520 eV with 2×2×2 k-points.", "known_error": "It missed 20 measured barriers in covalent semiconductors by 0.14 eV on average (at worst 0.76 too low).", "barrier_eV": 0.69}, {"method": "RPA+ on r²SCAN's orbitals", "program": "dft", "how": "r²SCAN's value, plus the change from r²SCAN to exact exchange with random-phase correlation and a local short-range correction, evaluated once on r²SCAN's orbitals. That is for the whole cell of 64 sites at 500 eV, without the cores' correlation, at the one k-point (½, ½, ½).", "known_error": "It missed 19 measured barriers in covalent semiconductors by 0.11 eV on average (at worst 0.78 too low). Another k-point moved its change by up to 0.24 eV in a test with a small gap, and by 0.03 or less in four others.", "doubts": ["Some of these results are doubtful; see the notes after them."], "barrier_eV": 0.53, "each_run_with_its_scf": ["5.3 minutes on 32 vCPUs, with 13 GiB", "6.0 minutes on 32 vCPUs, with 13 GiB"], "notes_on_the_results": {"doubts": ["r²SCAN's gap at that k-point is only 0.32 eV in one structure, and the RPA is unsure at small gaps."]}}, {"method": "RPA+ on HSE06's orbitals", "program": "dft", "how": "HSE06's value, plus the change from HSE06 to exact exchange with random-phase correlation and a local short-range correction, evaluated once on HSE06's orbitals. That is for the whole cell of 64 sites at 500 eV, without the cores' correlation, at the one k-point (½, ½, 0).", "known_error": "It missed 20 measured barriers in covalent semiconductors by 0.11 eV on average (at worst 0.77 too low). Other k-points moved its change by up to 0.05 eV in five hops in Si and Ge.", "doubts": ["Some of these results are doubtful; see the notes after them."], "barrier_eV": 0.59, "each_run_with_its_scf": ["6.0 minutes on 32 vCPUs, with 17 GiB", "7.8 minutes on 32 vCPUs, with 17 GiB"], "notes_on_the_results": {"doubts": ["HSE06's gap at that k-point is only 0.35 eV in one structure, and the RPA is unsure at small gaps.", "The program warned of excitonic_instability and gap_may_close, as given below."]}}, {"method": "CCSD(T) embedded in RPA+", "program": "dft", "how": "The value in RPA+ on HSE06's orbitals, plus the change when coupled cluster with singles, doubles and perturbative triples replaces it for 66 electrons on and around 1 B and 10 Si, in the same cell and at the same k-point. It keeps about 8 to 11 virtual natural orbitals for each occupied one, with an MP2 correction for more. The rest of the crystal stays in RPA+.", "known_error": "It missed 20 measured barriers in covalent semiconductors by 0.11 eV on average (at worst 0.73 too low). A larger region or more virtual orbitals moved it by up to 0.03 eV in five simple closed-shell hops.", "doubts": ["Some of these results are doubtful; see the notes after them."], "barrier_eV": 0.57, "each_run_with_its_scf_and_rpa": ["34.0 minutes on 32 vCPUs, with 40 GiB", "37.2 minutes on 32 vCPUs, with 40 GiB"], "notes_on_the_results": {"doubts": ["The program warned of embedding_orbital_count_uncertain, excitonic_instability and gap_may_close, as given below."]}}], "warnings_in_those_runs": {"excitonic_instability": "This calculation may have missed a lower-energy state that has a band gap or unpaired electrons.", "gap_may_close": "In an SCF for embedding: The band gap may be spurious or overestimated because this calculation uses exact exchange with too few k-points.", "correlation_precision": "With these settings, the correlated method runs partly below double precision.", "embedding_orbital_count_uncertain": "The ccsd_t region doesn't have a well-defined number of occupied orbitals, so its energy can jump between runs."}, "structures": {"about": "r²SCAN's places in the smaller cell, in Å, of the atoms near the change, at the minimum and then at the saddle, where like atoms are paired by nearness. The saddle needn't lie beside the minimum, so the arrows needn't show a single hop, and an atom's periodic image may be nearer to the guest than the place that is shown. A star marks CCSD(T)'s region.", "unit_cell_ang": [[5.444, 0.0, 0.0], [0.0, 5.444, 0.0], [0.0, 0.0, 5.444]], "supercell_ang": [[0.0, -10.888, 0.0], [-10.888, 0.0, 0.0], [0.0, 0.0, -10.888]], "atoms": ["B* 0.00 0.00 0.00 → 0.91 0.01 0.15", "Si* -1.36 -1.37 -0.16 → -0.91 -0.52 0.14", "Si* 0.89 0.90 1.55 → 1.16 0.93 1.83", "Si* 1.03 -1.50 -0.99 → 1.12 -1.63 -0.95", "Si* -1.51 1.03 -0.99 → -1.97 1.02 -1.16", "Si* -2.04 -2.03 1.93 → -1.89 -1.79 1.80", "Si* 2.31 2.31 0.36 → 2.34 2.31 0.35", "Si* -3.30 -3.28 0.43 → -3.17 -3.13 0.36", "Si* -0.41 -3.01 -2.23 → -0.38 -3.02 -2.26", "Si* -3.01 -0.41 -2.23 → -3.24 -0.40 -2.45", "Si* 2.40 -0.35 -2.45 → 2.39 -0.39 -2.43", "Si 3.70 0.99 -1.02 → 3.69 0.98 -1.03", "Si -1.79 -4.47 -0.97 → -1.76 -4.44 -0.99", "Si -4.48 -1.78 -0.97 → -4.51 -1.76 -1.01"]}, "run_times": ["r²SCAN single point, in the DFT code, 2 runs (65 atoms): 15 s each on 16 vCPUs (AMD EPYC).", "HSE06 single point, in the DFT code, 2 runs (65 atoms): 67 to 73 s each on 16 vCPUs (AMD EPYC).", "RPA+ single point on r²SCAN's orbitals, in the DFT code, 4 runs (65 atoms): 317 to 390 s each on 32 vCPUs (AMD EPYC).", "RPA+ single point on HSE06's orbitals, in the DFT code, 2 runs (65 atoms): 360 to 469 s each on 32 vCPUs (AMD EPYC).", "CCSD(T) within RPA+ single point on HSE06's orbitals, in the DFT code, 2 runs (65 atoms): 2,040 to 2,237 s each on 32 vCPUs (AMD EPYC)."]}